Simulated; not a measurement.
{"formula": "TlGd2CuS4", "space_group": "Cmcm", "property": "magnetic ground state among collinear orders", "method": {"name": "r²SCAN", "program": "dft", "known_error": "On compounds whose moments are Gd's in our tests, it told rightly whether a magnet has a net moment or is an antiferromagnet in 74 of 88, and gave a net moment to 14 of the 68 antiferromagnets. Its competing phases and elements may have used any of our builds. Put on one zero, their energies agreed within 0.13 meV per atom in nine of ten, but about one magnetic run in fifty ended in another state."}, "notes": ["The moments are spins alone, and a site's is that within a sphere whose radius is about 0.4 of its atom's shortest bond.", "The values with spin–orbit coupling rest on a further run, with no atom moved and the spins started along c. All the others leave it out."], "caution": "Some of these results are doubtful; see the notes after them.", "values": {"magnetic_order": "antiferromagnetic", "kind_of_order_is_decided_in_this_method": true, "net_moment_μB_per_formula_unit": 0.0, "site_moments_μB": {"Gd": [6.96, -6.96]}, "with_spin_orbit": {"sizes_of_spin_moments_μB": {"Gd": 6.93}}, "without_it_on_the_same_k_points": {"sizes_of_spin_moments_μB": {"Gd": 6.96}}, "list_of_orders": [{"order": "the ground state's order (spins opposed in none of the Gd–Gd pairs at 3.99 Å, all at 4.05 Å, all at 4.11 Å, all at 5.19 Å and all at 5.68 Å)", "energy_meV_per_magnetic_atom": -3.9}, {"order": "spins opposed in none of the Gd–Gd pairs at 3.99 Å, all at 4.05 Å, all at 4.11 Å, none at 5.19 Å and all at 5.68 Å", "energy_meV_per_magnetic_atom": -3.6}, {"order": "spins opposed in all of the Gd–Gd pairs at 3.99 Å, none at 4.05 Å, half at 4.11 Å, all at 5.19 Å and all at 5.68 Å", "energy_meV_per_magnetic_atom": -3.0}, {"order": "spins opposed in all of the Gd–Gd pairs at 3.99 Å, none at 4.05 Å, half at 4.11 Å, none at 5.19 Å and all at 5.68 Å", "energy_meV_per_magnetic_atom": -2.7}, {"order": "parallel spins", "energy_meV_per_magnetic_atom": 0}]}, "structure": {"cell": {"a": 3.987, "b": 13.68, "c": 13.801}, "sites": [["Tl", "4c", 0, 0.1059, 0.25], ["Gd", "8f", 0, 0.3658, 0.0619], ["Cu", "4c", 0, 0.834, 0.25], ["S", "4a", 0, 0, 0], ["S", "4c", 0, 0.4266, 0.25], ["S", "8f", 0, 0.2619, 0.6114]], "relaxed_in": "r²SCAN", "starting_structure": "a guess, made by putting other elements into another crystal's structure, and relaxing or resizing it with learned potentials"}, "ground_state": {"method": "r²SCAN", "program": "dft", "energy_above_hull_meV_per_atom": 0}, "notes_on_the_results": {"notes": ["By their coarse meshes of k-points, the list's energies can be several meV off.", "Spins are parallel out to 3.99 Å, and opposed in all of the Gd–Gd pairs at 4.05 Å and in all at 4.11 Å. The spins form alternating (001) layers, 1.7 to 5.2 Å apart. The pairs that S bridges at over 140° are Gd–S–Gd at 5.19 Å (145°) and 5.68 Å (180°), all opposed.", "This is the lowest state found from 13 collinear starts. The list's distances and energies, per Gd, are from rougher runs with fewer k-points, on the structure relaxed from parallel spins. With the full k-points, and relaxed only where that promised a gain, this state lies 3.9 meV per Gd below parallel spins. Relaxing this order promised next to no gain, so its structure is the one to which the parallel start relaxed. The list leaves out further states, from −2.7 up.", "Without spin–orbit coupling, a narrow gap in r²SCAN of a compound of Sb, Te, Hg or Tl can be too wide as well as too narrow."]}}